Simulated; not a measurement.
{"series": "Selective deposition: MoO₂Cl₂ [dichlorodioxomolybdenum] on a layer of iPrOH [isopropanol] on each surface", "what_changes": "the surface", "about": "These values are gathered from the members' own records, and the series may have further members that aren't given here. A pair of members is compared in the methods that have both. The methods disagree on it if two put it in opposite orders, each by more than any stated margin, and it's otherwise too close to tell if one is within that margin. Signs are counted likewise. A percentage is null where the mean size is within the margin. Agreement between methods doesn't show that they're right.", "quantities": [{"quantity": "the whole precursor's adsorption energy on the full layer, in eV", "methods_and_checks": ["Plane-wave PAW DFT on slabs in the DFT code. Learned potentials proposed the structures, r²SCAN+rVV10 converged them, and any other method is a single point on those. Energies have no zero-point terms. Each member has the fastest of its searched reactions, by transition-state theory at 250 °C and 10 Pa, so the sort can change along the series. A product can fall back until its by-product leaves, or until a further step uses it up, which is assumed to take a second. An H atom that splits off an arriving molecule on a metal is assumed not to return. The layer is one packing in a small periodic cell, on an ideal slab, and a missing molecule repeats in every cell. A real layer has a range of gaps, and boundaries and dirt, and can spread aside to make room. A co-reactant can also change it, as by hydrolysing a silane's remaining ligands. So these numbers don't say whether a real film grows. No barrier in a layer has been checked against a measurement. Forty cases on layers were searched again, from another seed and with twice the effort. In r²SCAN+rVV10, 76 bound states moved by 0.06 eV on average (5% of the binding), and three were lower by 0.2 to 0.9 eV. 126 reactions' tops moved by 0.15 eV (13% of their mean distance from the gas's level): 12 were lower by 0.2 to 1.3 eV, and 14 higher by 0.2 to 1.0. So the fastest rate at 250 °C moved over a hundredfold on 17 of 75 faces. Both searches share their potentials and their rules for sites, and can miss the same path. These are calculated steps on ideal slabs, and no forecast of whether or where a film grows, even where the methods agree. A rule that we built on such steps called 22 of 50 published cases of selective deposition rightly (44%), where always saying “no selectivity” gets 25."], "members": [{"member": "amorphous Al₂O₃ with 7.2 OH per nm²", "r²SCAN+rVV10": -0.57, "rev-vdW-DF2": -0.31, "optB88-vdW": -0.58, "HSE06-D3(BJ)": -0.57, "ωB97M-V": -0.66}, {"member": "bare Mo(110)", "r²SCAN+rVV10": -1.15, "rev-vdW-DF2": -0.83, "optB88-vdW": -1.06}, {"member": "bare TiN(100)", "note": "It's held by a transfer of charge, with no bond, and so this depends on its coverage.", "r²SCAN+rVV10": -0.93, "rev-vdW-DF2": -0.78, "optB88-vdW": -1.01}], "agreement": {"margin": 0.1, "all methods": {"on_each_member's_sign": {"agree": 3, "disagree": 0}, "on_each_pair's_order": {"agree": 2, "disagree": 0, "too_close_to_tell": 1}}, "rev-vdW-DF2 against r²SCAN+rVV10": {"on_each_member's_sign": {"agree": 3, "disagree": 0}, "on_each_pair's_order": {"agree": 2, "disagree": 0, "too_close_to_tell": 1}, "mean_difference": 0.243, "mean_absolute_difference_as_percent_of_the_mean_size": 27.5, "mean_absolute_difference_in_changes_between_members_as_percent_of_their_mean_size": 29.3}, "optB88-vdW against r²SCAN+rVV10": {"on_each_member's_sign": {"agree": 3, "disagree": 0}, "on_each_pair's_order": {"agree": 2, "disagree": 0, "too_close_to_tell": 1}, "mean_difference": 0.0, "mean_absolute_difference_as_percent_of_the_mean_size": 6.8, "mean_absolute_difference_in_changes_between_members_as_percent_of_their_mean_size": 29.3}}}, {"quantity": "the energy of the fastest reaction's top on the full layer, from the reactants, in eV"}, {"quantity": "the whole precursor's adsorption energy on the layer with one molecule missing, in eV", "methods_and_checks": ["Plane-wave PAW DFT on slabs in the DFT code. Learned potentials proposed the structures, r²SCAN+rVV10 converged them, and any other method is a single point on those. Energies have no zero-point terms. Each member has the fastest of its searched reactions, by transition-state theory at 250 °C and 10 Pa, so the sort can change along the series. A product can fall back until its by-product leaves, or until a further step uses it up, which is assumed to take a second. An H atom that splits off an arriving molecule on a metal is assumed not to return. The layer is one packing in a small periodic cell, on an ideal slab, and a missing molecule repeats in every cell. A real layer has a range of gaps, and boundaries and dirt, and can spread aside to make room. A co-reactant can also change it, as by hydrolysing a silane's remaining ligands. So these numbers don't say whether a real film grows. No barrier in a layer has been checked against a measurement. Forty cases on layers were searched again, from another seed and with twice the effort. In r²SCAN+rVV10, 76 bound states moved by 0.06 eV on average (5% of the binding), and three were lower by 0.2 to 0.9 eV. 126 reactions' tops moved by 0.15 eV (13% of their mean distance from the gas's level): 12 were lower by 0.2 to 1.3 eV, and 14 higher by 0.2 to 1.0. So the fastest rate at 250 °C moved over a hundredfold on 17 of 75 faces. Both searches share their potentials and their rules for sites, and can miss the same path. These are calculated steps on ideal slabs, and no forecast of whether or where a film grows, even where the methods agree. A rule that we built on such steps called 22 of 50 published cases of selective deposition rightly (44%), where always saying “no selectivity” gets 25."], "members": [{"member": "amorphous Al₂O₃ with 7.2 OH per nm²", "r²SCAN+rVV10": -1.26, "rev-vdW-DF2": -1.02, "optB88-vdW": -1.25, "HSE06-D3(BJ)": -1.32}, {"member": "bare Mo(110)", "r²SCAN+rVV10": -4.54, "rev-vdW-DF2": -4.03, "optB88-vdW": -4.09}, {"member": "bare TiN(100)", "note": "It binds more strongly beyond a barrier to its entry.", "r²SCAN+rVV10": -2.02, "rev-vdW-DF2": -1.22, "optB88-vdW": -1.59}], "agreement": {"margin": 0.1, "all methods": {"on_each_member's_sign": {"agree": 3, "disagree": 0}, "on_each_pair's_order": {"agree": 3, "disagree": 0}}, "rev-vdW-DF2 against r²SCAN+rVV10": {"on_each_member's_sign": {"agree": 3, "disagree": 0}, "on_each_pair's_order": {"agree": 3, "disagree": 0}, "mean_difference": 0.517, "mean_absolute_difference_as_percent_of_the_mean_size": 19.8, "mean_absolute_difference_in_changes_between_members_as_percent_of_their_mean_size": 17.1}, "optB88-vdW against r²SCAN+rVV10": {"on_each_member's_sign": {"agree": 3, "disagree": 0}, "on_each_pair's_order": {"agree": 3, "disagree": 0}, "mean_difference": 0.297, "mean_absolute_difference_as_percent_of_the_mean_size": 11.4, "mean_absolute_difference_in_changes_between_members_as_percent_of_their_mean_size": 13.4}}}, {"quantity": "the energy of the fastest reaction's top on the layer with one molecule missing, from the reactants, in eV"}]}